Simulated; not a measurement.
{"title": "Diffusion of Cl through AuAl₂, as an interstitial", "series": ["Cl in intermetallic compounds, between the sites", "Light impurities in AuAl₂, between the sites"], "method": "Plane-wave PAW DFT in VASP 6.6.1, in a neutral periodic cell of the ideal crystal, of fixed size, with no spin–orbit coupling. The supercells have no spin, though PBEsol tested the guest's main structures for a moment. The learned potentials PET-MAD-S 1.6 and PET-OMat-S 1.0 proposed structures and shaped the optimiser's steps, and give none of the values. r²SCAN relaxed them with quicker settings: a coarse 2×2×2 k-mesh, a smearing of 0.2 eV, a cutoff of 400 eV, and softer PAW datasets, some with fewer semicore shells. Those also gave the guest's force constants, by central differences with the host held still. Its final energies are single points at 500 eV, with the recommended or harder datasets, on a 5×5×5 mesh in the coarse mesh's density (Harris's energy), extrapolated from a smearing of 0.1 eV to none. For those each structure was given any symmetry that it had within 0.1 Å, and stretched to those datasets' lattice, which was relaxed at 800 eV. r²SCAN+rVV10, PBEsol and RPBE gave single points at those structures on the coarse mesh, stretched to each one's own lattice (for r²SCAN+rVV10 only to first order, by the pressure), and take r²SCAN's correction for the mesh and its force constants. Each relaxed its own gases and elements.", "search": "Between them the potentials found 18 forms and tried 114 paths. r²SCAN's runs on those that could matter numbered 29 for single points, 6 for relaxations and 6 for searches for saddles. Each new saddle that converged was followed down to its ends. Twenty random cases were searched again, harder and from another seed but with the same potentials. They gave no path that was over 0.02 eV (1%) lower. The guest may push out a host atom that stays near, but the crystal has no other defect. In a real film, grain boundaries are often much faster than the lattice.", "definitions": "A migration barrier is the highest saddle of the lowest path found on which the guest can travel without end in those directions, over its lowest form. Directions are on the conventional cell's three axes. The diffusivity is a lone interstitial's, from harmonic transition-state theory for each hop found, summed over the crystal's network of them. It counts only the guest's own vibrations, and leaves out the host's, tunnelling, recrossing, expansion, melting and changes of phase. The theory fails where a barrier is under a few kT, and an error of 0.1 eV is 0.75 decades at 400 °C. The activation energy and D₀ are those of the tangent to ln D against 1/kT. The permeability is the interstitials' steady flux times a film's thickness, with 1 bar of each named gas on one side and no guest on the other. It assumes a dilute solution, surfaces in equilibrium with the gases, and that no compound of the guest forms, so under a reactive gas it's only a coefficient, to be scaled down to the guest's real activity. A relaxation volume is the defect's swelling of the crystal at a fixed shape: the rise in the cell's pressure times its volume, over the bulk modulus for an even scaling of the perfect crystal. A free crystal's can differ much where the crystal is anisotropic or its atoms shift under pressure, and a small one even in sign. The strain energy is roughly what the even swelling would release, and hasn't been taken off.", "known_errors": "We found no sound measurement for this sort of guest and host, so these values are unchecked. In tests, a still finer mesh moved barriers by up to 0.04 eV (3%) in eight cases, harder datasets at 600 eV by up to 0.01 eV (1%) in six, and a self-consistent density by as much in five. The fine mesh's own correction can be 0.2 eV (about 10%), so the path that the coarse one chose may not be quite the lowest. The cell's size wasn't tested. Relaxation volumes come from the coarse mesh, and were up to 12% off for five interstitials, and probably about 20% for copper's vacancy, though one doubtful test gave 50%. A hop that seemed to lie well under the highest had only one single point, which can miss its top.", "doubts": ["Some of these results are doubtful; see the notes after them."], "host": {"name": "AuAl₂", "structure": "fluorite", "space_group": "Fm-3m (225)", "r²SCAN lattice constants, Å": [6.005, 6.005, 6.005], "r²SCAN bulk modulus, under a uniform stretch with no relaxation, GPa": 119, "supercell": "96 sites, about 12 Å or more from their images", "formation energy, eV per atom": {"r²SCAN": -0.49, "r²SCAN+rVV10": -0.47, "PBEsol": -0.46, "RPBE": -0.42}, "r²SCAN mean Bader charges, e": {"Au": -3.61, "Al": 1.81}}, "traps": "In r²SCAN, the Al vacancy binds this guest by 2.27 eV. In r²SCAN, the Au vacancy binds this guest by 2.90 eV. With vacancies in equilibrium, r²SCAN has at most about 10^-2 of the guests as interstitials at 400 °C. So a measured diffusivity would be that much lower, unless the guest moves faster with vacancies, which wasn't calculated. Such traps lower the effective diffusivity, but not the steady permeation by interstitials.", "values": {"migration barrier in all three dimensions, eV": {"static": {"r²SCAN": 0.34, "r²SCAN+rVV10": 0.33, "PBEsol": 0.22, "RPBE": 0.18}, "with zero-point energies": {"r²SCAN": 0.35, "r²SCAN+rVV10": 0.34, "PBEsol": 0.23, "RPBE": 0.18}}, "agreement": "r²SCAN, r²SCAN+rVV10, PBEsol and RPBE put the lowest static barrier from 0.18 to 0.34 eV, a spread of 47% of r²SCAN's value. Only r²SCAN is at its own minimum and saddle, which may explain part of that.", "diffusivity": {"log₁₀ D, with D in m²/s": {"100 °C": {"r²SCAN": -11.9, "r²SCAN+rVV10": -11.8, "PBEsol": -10.3, "RPBE": -9.7}, "400 °C": {"r²SCAN": -10.0, "r²SCAN+rVV10": -10.0, "PBEsol": -9.1, "RPBE": -8.8}, "800 °C": {"r²SCAN": -9.1, "r²SCAN+rVV10": -9.1, "PBEsol": -8.5, "RPBE": -8.4}}, "activation energy at 400 °C, eV": {"r²SCAN": 0.32, "r²SCAN+rVV10": 0.31, "PBEsol": 0.2, "RPBE": 0.14}, "log₁₀ D₀ at 400 °C, with D₀ in m²/s": {"r²SCAN": -7.6, "r²SCAN+rVV10": -7.6, "PBEsol": -7.6, "RPBE": -7.8}}, "log₁₀ of the permeability, in atoms m⁻¹ s⁻¹": {"under Cl₂": {"100 °C": {"r²SCAN": -17.1, "r²SCAN+rVV10": -15.3, "PBEsol": -14.9, "RPBE": -18.4}, "400 °C": {"r²SCAN": -1.5, "r²SCAN+rVV10": -0.5, "PBEsol": -0.2, "RPBE": -2.2}, "800 °C": {"r²SCAN": 5.8, "r²SCAN+rVV10": 6.5, "PBEsol": 6.6, "RPBE": 5.3}}, "under HCl and H₂": {"100 °C": {"r²SCAN": -30.4, "r²SCAN+rVV10": -28.5, "PBEsol": -27.7, "RPBE": -30.9}, "400 °C": {"r²SCAN": -9.0, "r²SCAN+rVV10": -8.0, "PBEsol": -7.5, "RPBE": -9.3}, "800 °C": {"r²SCAN": 0.9, "r²SCAN+rVV10": 1.6, "PBEsol": 1.9, "RPBE": 0.8}}}}, "the lowest form, in r²SCAN": {"form": "The guest lies 0.87 Å from the nearest site, which is one of Au. Site with no atom of its own within 0.7 Å: Au (0.9 Å from the guest). An atom of Au (3.2 Å from the guest) lies off the sites, or shares one.", "guest's nearest atoms' distances, Å": {"Al": [2.54, 2.54, 2.54, 2.54], "Au": [3.2]}, "guest's Bader charge, e": -1.07, "guest's Bader volume, Å³": 25.2, "quanta of the guest's vibrations, meV": [11, 11, 23], "relaxation volume, Å³": 24.3, "strain energy of the fixed cell, eV": 0.13, "atoms around the guest (x y z from it, Å)": "Al -0.87 -1.69 -1.69; Al -0.87 1.69 -1.69; Al -0.87 -1.69 1.69; Al -0.87 1.69 1.69; Au 3.20 0.00 0.00; Al 2.55 -1.71 -1.71; Al 2.55 1.71 -1.71; Al 2.55 -1.71 1.71"}, "the highest saddle for travel in all three dimensions, in r²SCAN": {"on a hop in which": "an atom of Al moves 0.83 Å and the guest moves 0.68 Å", "form": "The guest lies 1.47 Å from the nearest site, which is one of Al. Site with no atom of its own within 0.7 Å: Al (1.5 Å from the guest). An atom of Al (2.3 Å from the guest) lies off the sites, or shares one.", "guest's nearest atoms' distances, Å": {"Al": [2.26, 2.3, 2.76], "Au": [2.56, 2.77]}, "guest's Bader charge, e": -0.94, "guest's Bader volume, Å³": 19.9, "quanta of the guest's vibrations across the path, meV": [21, 38], "relaxation volume, Å³": 23.0, "strain energy of the fixed cell, eV": 0.11, "atoms around the guest (x y z from it, Å)": "Al 1.35 -1.81 0.12; Al 0.55 2.12 -0.73; Au -1.01 0.46 -2.31; Al -2.41 -1.23 -0.53; Au 2.48 0.31 1.20; Al 0.74 -1.24 2.70; Au -0.81 -2.81 1.07; Al -2.41 1.92 -0.56; Al 0.76 1.87 2.54"}, "path": {"about": "These hops can be repeated without end, with any steps between forms that differ by under 0.35 Å, which are taken to have no barrier and aren't listed. Energies here are r²SCAN's with the quicker settings, which can be 0.1 eV or more off, over form A, which is the lowest. A form with no energy wasn't fully relaxed in DFT, and its shape may be a learned potential's. A is in none of these hops, so the barrier includes their forms' height over it, and reaching them from A may cost more.", "forms": {"A": {"energy, eV": 0.0, "form": "The guest lies 0.87 Å from the nearest site, which is one of Au. Site with no atom of its own within 0.7 Å: Au (0.9 Å from the guest). An atom of Au (3.2 Å from the guest) lies off the sites, or shares one.", "guest's nearest atoms' distances, Å": {"Al": [2.54, 2.54, 2.54, 2.54], "Au": [3.2]}}, "B": {"energy, eV": 0.11, "form": "The guest lies 1.67 Å from the nearest site, which is one of Al. Sites with no atom of their own within 0.7 Å: Al (1.7 Å from the guest), Al (1.7 Å from the guest). An atom of Al (2.3 Å from the guest) lies off the sites, or shares one. An atom of Al (2.3 Å from the guest) lies off the sites, or shares one.", "guest's nearest atoms' distances, Å": {"Al": [2.26, 2.26], "Au": [2.46, 2.85]}}, "C": {"energy, eV": 0.16, "form": "The guest lies 1.41 Å from the nearest site, which is one of Al. Site with no atom of its own within 0.7 Å: Al (1.4 Å from the guest). An atom of Al (2.3 Å from the guest) lies off the sites, or shares one.", "guest's nearest atoms' distances, Å": {"Al": [2.26, 2.48, 2.48], "Au": [2.52]}}, "D": {"energy, eV": 0.16, "form": "The guest lies 1.7 Å from the nearest site, which is one of Al. Sites with no atom of their own within 0.7 Å: Al (1.7 Å from the guest), Al (1.7 Å from the guest). An atom of Al (2.3 Å from the guest) lies off the sites, or shares one. An atom of Al (2.3 Å from the guest) lies off the sites, or shares one.", "guest's nearest atoms' distances, Å": {"Al": [2.26, 2.26], "Au": [2.65, 2.65]}}}, "hops": [{"from": "B", "to": "C", "in which": "an atom of Al moves 0.69 Å and the guest moves 0.65 Å", "top, eV": 0.16}, {"from": "C", "to": "D", "in which": "an atom of Al moves 0.83 Å and the guest moves 0.68 Å", "top, eV": 0.18}, {"from": "D", "to": "C", "in which": "an atom of Al moves 0.83 Å and the guest moves 0.68 Å", "top, eV": 0.18}, {"from": "C", "to": "B", "in which": "an atom of Al moves 0.69 Å and the guest moves 0.65 Å", "top, eV": 0.16}, {"from": "B", "to": "B", "in which": "the guest moves 1.38 Å", "top, eV": 0.19}]}, "notes_on_the_results": {"doubts": ["In the lowest interstitial at least one of the host's atoms has left its own site, which may take a high barrier. The values assume that such an atom stays near, though it may go off altogether and leave the guest with a vacancy. By the quicker settings, the guest in the undisturbed crystal lies about 0.8 eV higher, and would have a higher solution energy, a stronger binding to vacancies and perhaps a lower barrier, by up to that much.", "With the quicker settings, which chose the path, r²SCAN's barrier was 0.19 eV."]}, "run_times": ["a perfect crystal, relaxed in r²SCAN in VASP, 4 runs (1 to 3 atoms): 50 to 234 s each on 32 vCPUs (AMD EPYC, Intel Xeon).", "a perfect crystal, relaxed in PBEsol in VASP, 3 runs (1 to 3 atoms): 27 to 57 s each on 32 vCPUs (AMD EPYC).", "a perfect crystal, relaxed in RPBE in VASP, 3 runs (1 to 3 atoms): 27 to 71 s each on 32 vCPUs (AMD EPYC).", "a perfect crystal, relaxed in r²SCAN+rVV10 in VASP, 3 runs (1 to 3 atoms): 52 to 129 s each on 32 vCPUs (AMD EPYC).", "a reference gas, relaxed in r²SCAN in VASP, with its vibrations, 3 runs (2 atoms): 197 to 272 s each on 16 vCPUs (AMD EPYC).", "a reference gas, relaxed in PBEsol in VASP, with its vibrations, 3 runs (2 atoms): 118 to 195 s each on 16 vCPUs (AMD EPYC).", "a reference gas, relaxed in RPBE in VASP, with its vibrations, 3 runs (2 atoms): 90 to 118 s each on 16 vCPUs (AMD EPYC).", "a reference gas, relaxed in r²SCAN+rVV10 in VASP, with its vibrations, 3 runs (2 atoms): 550 to 918 s each on 16 vCPUs (AMD EPYC).", "single points in r²SCAN and r²SCAN+rVV10 in VASP, with Bader charges by critic2, and r²SCAN's levels on the fine mesh, 9 runs (96 to 97 atoms): 1,175 to 4,424 s each on 32 vCPUs (AMD EPYC, Intel Xeon).", "a PBEsol single point in VASP, on the coarse mesh, 9 runs (96 to 97 atoms): 209 to 503 s each on 16 vCPUs (AMD EPYC, Intel Xeon).", "a RPBE single point in VASP, on the coarse mesh, 9 runs (96 to 97 atoms): 238 to 432 s each on 16 vCPUs (AMD EPYC, Intel Xeon).", "a search for forms and paths with the learned potential PET-MAD-S 1.6, which only proposes structures (97 atoms): 448 s on 8 vCPUs (AMD EPYC).", "a search for forms and paths with the learned potential PET-OMat-S 1.0, which only proposes structures (97 atoms): 797 s on 8 vCPUs (AMD EPYC).", "the choice of the next runs, with any further paths from the learned potential PET-MAD-S 1.6, 12 runs: 2 to 5 s each on 4 vCPUs (AMD EPYC, Intel Xeon).", "a r²SCAN single point in VASP, to screen a proposed structure, 29 runs (97 atoms): 217 to 547 s each on 16 vCPUs (AMD EPYC, Intel Xeon).", "a r²SCAN relaxation in VASP, with the guest's force constants, 6 runs (97 atoms): 1,089 to 1,760 s each on 32 vCPUs (AMD EPYC).", "a r²SCAN search for a saddle in VASP, with the guest's force constants and a descent to its ends, 6 runs (97 atoms): 1,312 to 3,657 s each on 32 vCPUs (AMD EPYC, Intel Xeon).", "PBEsol single points in VASP, with and without spin, 2 runs (97 atoms): 654 to 753 s each on 16 vCPUs (AMD EPYC, Intel Xeon)."]}